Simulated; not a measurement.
{"material": "Fd-3m TiW(110) [bcc (110)] on C2/m SrBi₂O₄(100)", "family": "metals on semiconductors and insulators", "design": {"substrate": "SrBi2O4", "film": "TiW", "fit": 1}, "method": "One abrupt interface between two stoichiometric slabs in vacuum, at 0 K, with the film strained to the substrate. Indices are on the axes of each space group's standard setting. Each crystal was relaxed beforehand in r²SCAN+rVV10 in VASP. The learned potential PET-MAD ranked its faces and endings, and with D3 chose the arrangement, and but for magnetic metals and some other magnets set the film's thinning and inner displacements and each slab's far face, which DFT holds as they are. r²SCAN+rVV10 in our DFT code (PAW, 480 eV, dipole correction) relaxed up to 6 Å on each side of the interface, and the same atoms of each slab alone, for up to three pairs of endings. The values are those of the pair with the highest work of separation less the cost of its two cuts, which is the potential's less what the bare slabs gain in DFT. Band edges are those of the unstrained bulk crystals in HSE06, plus any spin–orbit shift from r²SCAN in VASP, lined up by the atoms' potentials in each slab's middle, and followed to the interface along any field there.", "check_against_measurements": {"summary": "The barriers were compared with published measurements on 249 pairs, whatever face was measured and with a pair's two barriers related by its measured gap, and were 0.45 eV off for electrons and 0.53 for holes (root mean square), with the largest misses on wide gaps. Their differences between two substrates under one metal beat predicting none, though for electrons only narrowly without the gaps of over 5 eV, but those between two metals on one substrate didn't: they were 0.44 eV off against 0.38, though 70% of those measured at 0.2 eV or more had the right sign. The works were compared with those of 62 pairs, mostly from liquid drops on ceramics or glass and then raised by 28% (the median by which the solid metals' calculated surface energies exceed their liquids' measured surface tensions), and were 0.76 J/m² too high on average, most of all on nitrides, SiC and diamond, and their differences were worse than predicting none (1.04 against 0.54 J/m²). The dipole is unchecked. Where two metals' barriers were calculated to differ by 0.65 eV or more, the measured difference was typically a third of that, so a ranking of metals is the calculation's, and may not hold in real contacts. The 25 electron barriers that were calculated at 0.6 eV or less, with 1.5 eV or more for holes, were 0.5 eV too low on average. About a fifth of the library was added after this comparison: most of its magnets, ordered alloys and semimetals, every crystal of over 24 atoms, and those with Pr, Nd or a noble gas. Eleven electron barriers with those metals, seven of them Cr's, were then 0.77 eV off, or 0.43 without Cr on BN, which was 2.2 eV too low. Three more were stopped unfinished.", "properties": {"electron barrier": {"bar": "missed, with an error in a change of substrate of 0.63 eV, against a bar of 0.40 and 1.31 for predicting no change", "least_change_taken_as_resolved": "0.65 eV"}, "hole barrier": {"bar": "missed, with an error in a change of substrate of 0.80 eV, against a bar of 0.40 and 1.71 for predicting no change", "least_change_taken_as_resolved": "0.8 eV"}}, "failed": {"a barrier's change between two metals on one substrate": "an error of 0.44 eV, against a bar of 0.40 and 0.38 for predicting no change", "work of separation": "an error in a change of 1.04 J/m², against a bar of 0.45 and 0.54 for predicting no change"}}, "known_limit": "Against measurements of liquid metals on crystals with a gap, this method's works of separation did worse than predicting no change. They are those of ideal, clean faces, and can be many times the measured ones, above all on diamond, SiC and nitrides. Our DFT code often warns that a k-mesh, which is shifted off Γ, lacks the crystal's symmetry. For 107 bulk crystals with that warning, the HSE06 gaps were within 0.1 eV of VASP's. Its effect on the slabs is untested.", "warnings": ["TiW is a small ordered cell, which stands for a crystal whose mixed atoms are usually disordered.", "Nothing tests how far the two crystals would react in time, or whether this interface could be grown. Other faces, endings or oxygen contents can give very different values."], "substrate": {"formula": "SrBi2O4", "space_group": "C2/m", "lattice_lengths_A": [19.207, 4.337, 6.036], "face": "(100)", "cells_in_the_ending": 1, "outer_planes_before_relaxing": "BiO₂, Bi at 0.4 Å, O at 1.9 Å, O at 2.5 Å", "on_the_relaxed_bare_face": "each element's outermost atom lies at a depth of 0.0 Å for Bi, 0.3 Å for O and 3.1 Å for Sr", "hse06_gap_eV": 3.53, "r2scan_rvv10_gap_without_spin_orbit_coupling_eV": 2.99, "spin_orbit_coupling_included": true, "bare_ionisation_energy_eV": 5.38, "bare_electron_affinity_eV": 1.85}, "film": {"formula": "TiW", "space_group": "Fd-3m", "lattice_lengths_A": [6.341, 6.341, 6.341], "face": "(110)", "cells_in_the_ending": 1, "outer_planes_before_relaxing": "Ti₂W₂, Ti₂W₂ at 2.2 Å", "on_the_relaxed_bare_face": "each element's outermost atom lies at a depth of 0.0 Å for Ti and 0.3 Å for W", "note": "The lattice lengths are the unstrained crystal's, and the bare levels the strained film's.", "bare_work_function_eV": 4.74}, "fit": "1 cell of TiW(110) on 1 of SrBi₂O₄(100), with [1-10] along [010], in 26.2 Å² and 52 atoms; the film is strained by −3.3% and −4.8% in the plane and +4.5% along its normal", "values": {"electron_barrier_eV": 0.1, "hole_barrier_eV": 3.43, "work_of_separation_J_per_m2": 2.2, "shortest_distance_across_A": 1.88, "interface_dipole_eV": 2.79}, "standard_errors": {}, "definitions": {"electron_barrier_eV": "The substrate's conduction edge less the Fermi level.", "hole_barrier_eV": "The Fermi level less the substrate's valence edge.", "work_of_separation_J_per_m2": "The energy to part the interface into two relaxed slabs, with the film still strained.", "shortest_distance_across_A": "The shortest distance between an atom of the substrate and one of the film.", "interface_dipole_eV": "How far joining raises the film's levels against the substrate's, from where a common vacuum level puts them."}, "search": ["the learned potential PET-MAD, with D3's dispersion, relaxed 32 placings, and has a work of separation of 1.95 J/m² for this one", "SrBi₂O₄ ends, before relaxing and in one cell of its face, in BiO₂, Bi at 0.4 Å, O at 1.9 Å, O at 2.5 Å", "TiW ends, before relaxing and in one cell of its face, in Ti₂W₂, Ti₂W₂ at 2.2 Å", "TiW's indices are on its ordered cell's axes, and its (110) is the (110) face of its parent bcc"], "other_endings": [], "bonding": "shortest distance across 1.88 Å (Ti–O, the film's atom first); contacts within 1.17 times their covalent radii and 0.7 Å of both atoms' shortest: Ti–O 7.6 per nm² at 1.88–1.90 Å, W–Bi 7.6 per nm² at 2.91–3.34 Å", "structure": {"cell_A": [[4.337, 0.0, 0.0], [0.0, 6.036, 0.0], [0.0, 0.0, 44.8]], "symbols": "Bi O O Bi O O Sr Sr O O Bi O O Bi Bi O O Bi O O Sr Sr O O Bi O O Bi Ti Ti W W Ti Ti W W Ti Ti W W Ti Ti W W Ti Ti W W Ti Ti W W", "substrate_atoms": 28, "positions_from_the_learned_potential_A": [[2.17, 3.1, 7.2], [0.0, 3.73, 7.5], [2.17, 5.21, 7.55], [4.34, 5.89, 7.63], [2.17, 2.38, 9.1], [0.0, 5.84, 9.64], [0.0, 3.43, 10.26], [2.17, 0.56, 10.78], [2.17, 4.19, 11.41], [0.0, 1.6, 11.95], [2.17, 4.11, 13.42], [0.0, 4.8, 13.57], [2.17, 0.24, 13.58], [4.34, 0.89, 13.86], [0.0, 3.79, 16.75], [2.17, 4.43, 17.04], [0.0, 5.92, 17.04], [2.17, 0.56, 17.19], [4.34, 3.08, 18.67], [2.17, 0.43, 19.21], [2.17, 4.09, 19.8], [4.34, 1.19, 20.27], [4.34, 4.94, 21.15], [2.17, 2.14, 21.42], [4.33, 4.66, 23.19], [2.16, 5.42, 23.65], [4.33, 0.9, 23.61], [2.16, 1.82, 23.45], [4.32, 2.35, 37.6], [2.15, 3.88, 37.6], [2.16, 0.86, 37.4], [4.32, 5.37, 37.4], [2.16, 5.38, 35.2], [4.32, 0.86, 35.21], [4.32, 3.86, 35.25], [2.15, 2.37, 35.25], [4.33, 2.37, 32.91], [2.16, 3.86, 32.91], [2.16, 0.86, 32.91], [4.32, 5.37, 32.91], [2.15, 5.4, 30.57], [4.32, 0.84, 30.57], [4.32, 3.88, 30.58], [2.15, 2.35, 30.58], [4.32, 2.34, 28.27], [2.15, 3.9, 28.29], [2.15, 0.84, 28.24], [4.32, 5.38, 28.22], [2.16, 5.32, 25.61], [4.32, 0.89, 25.62], [4.32, 3.88, 26.09], [2.15, 2.36, 26.13]], "relaxed_positions_A": [[2.17, 3.1, 7.2], [0.0, 3.73, 7.5], [2.17, 5.21, 7.55], [4.34, 5.89, 7.63], [2.17, 2.38, 9.1], [0.0, 5.84, 9.64], [0.0, 3.43, 10.26], [2.17, 0.56, 10.78], [2.17, 4.19, 11.41], [0.0, 1.6, 11.95], [2.17, 4.11, 13.42], [0.0, 4.8, 13.57], [2.17, 0.24, 13.58], [4.34, 0.89, 13.86], [0.0, 3.79, 16.75], [2.17, 4.43, 17.04], [0.0, 5.92, 17.04], [2.17, 0.56, 17.19], [4.34, 3.08, 18.67], [2.17, 0.54, 19.21], [2.19, 4.15, 19.86], [4.31, 1.2, 20.3], [4.36, 4.98, 21.05], [2.82, 2.66, 21.7], [4.07, 4.06, 22.92], [2.08, 4.78, 23.71], [4.15, 0.3, 23.73], [2.03, 1.09, 23.33], [4.22, 1.91, 37.66], [2.05, 3.44, 37.66], [2.05, 0.41, 37.46], [4.22, 4.93, 37.46], [2.05, 4.93, 35.26], [4.22, 0.42, 35.27], [4.22, 3.42, 35.31], [2.05, 1.93, 35.31], [4.22, 1.93, 32.97], [2.05, 3.42, 32.97], [2.05, 0.42, 32.97], [4.22, 4.93, 32.97], [2.05, 4.97, 30.61], [4.22, 0.39, 30.6], [4.22, 3.43, 30.64], [2.05, 1.92, 30.64], [4.21, 1.9, 28.32], [2.04, 3.47, 28.32], [2.04, 0.39, 28.27], [4.21, 4.94, 28.26], [2.04, 4.8, 25.59], [4.19, 0.47, 25.61], [4.21, 3.36, 26.18], [2.02, 1.92, 26.12]], "largest_force_eV_per_A": 0.019}, "run_times": ["structure search with the learned potential PET-MAD and D3 (52 atoms): 72 s on 16 vCPUs (Intel Xeon).", "r²SCAN+rVV10 potentials and edges of a bulk crystal in our DFT code (14 atoms): 9 s on 16 vCPUs (AMD EPYC).", "HSE06 band edges of a bulk crystal in our DFT code (14 atoms): 13 s on 16 vCPUs (AMD EPYC).", "r²SCAN+rVV10 relaxation of a slab in our DFT code, 3 runs (24 to 52 atoms): 34 to 751 s each on 16 vCPUs (AMD EPYC, Intel Xeon).", "r²SCAN+rVV10 single point of a slab in our DFT code, 3 runs (24 to 52 atoms): 25 to 160 s each on 16 vCPUs (AMD EPYC, Intel Xeon)."]}